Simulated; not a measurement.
{"formula": "Rb2Hg3I8", "space_group": "Cm", "property": "orbital make-up of the electronic states", "method": {"name": "r²SCAN+rVV10, with Löwdin's projections of the states", "program": "our DFT code", "known_error": "In our tests on 61 crystals, our DFT code and VASP agreed within 0.05 eV on a centre and 1 point on a share nine times in ten, but another choice of orbitals often changes a share by 10 to 60% of itself, and typically moves a centre by 0.1 eV, or by 0.3 for an early metal's d and 0.7 for a metal's p."}, "notes": ["Our DFT code projects the states on free atoms' orbitals, made orthogonal by Löwdin's method, and our own script averages over energy, so counts and shares are approximate.", "A shell's centre is the mean energy of the middle 80% of its filled states, over all its element's atoms, and its marks are the means around their 10% and 90% points. Its count includes its share of the bonds, so a formally empty shell has one too.", "Energies are from the valence-band top, and states are counted down to −17 eV. A shell may have gaps between its marks, so its centre is a mean and needn't be a level. Weight in a distant band can pull a mark far out, and the centre too.", "The shares of the highest filled and the lowest empty state are means over any states that are degenerate with them. Those within 0.3 eV can differ, since a flatter band nearby can outweigh that state.", "These states are calculated without spin–orbit coupling, which would split Hg 5d, I 5p and Rb 4p.", "The remaining notes are on the crystal's structure and ground state.", "The gap of a halide in r²SCAN+rVV10 is typically 25 to 35% too narrow, by our tests.", "With spin–orbit coupling a gap in r²SCAN+rVV10 is usually too narrow, so it needn't be nearer the real one than the gap without."], "caution": "Some of these results are doubtful; see the notes after them.", "structure": {"cell": {"a": 7.245, "b": 21.407, "c": 7.659, "beta": 108.95}, "sites": [["Rb", "4b", 0, 0.1374, 0], ["Hg", "2a", 0.1449, 0, 0.495], ["Hg", "4b", 0.3494, 0.1927, 0.6168], ["I", "2a", 0.2375, 0, 0.8669], ["I", "2a", 0.8189, 0, 0.1964], ["I", "4b", 0.0045, 0.3099, 0.9937], ["I", "4b", 0.4259, 0.0929, 0.419], ["I", "4b", 0.4256, 0.3139, 0.4926]], "relaxed_in": "r²SCAN+rVV10", "starting_structure": "a guess, made by putting other elements into another crystal's structure, and relaxing or resizing it with learned potentials"}, "values": {"filled_shells": {"Rb 4p": {"electrons_per_atom": 6.0, "centre_eV": -10.06, "lower_mark_eV": -10.1, "upper_mark_eV": -10.0}, "Hg 5d": {"electrons_per_atom": 10.0, "centre_eV": -6.18, "lower_mark_eV": -6.4, "upper_mark_eV": -5.4}, "I 5p": {"electrons_per_atom": 5.5, "centre_eV": -1.36, "lower_mark_eV": -3.5, "upper_mark_eV": -0.5}}, "shares_within_0.3_eV_of_the_valence_band_top_percent": {"I 5p": 95, "Hg 5d": 4, "the rest": 2}, "shares_within_0.3_eV_of_the_conduction_band_bottom_percent": {"I 5p": 43, "Hg 5d": 1, "the rest": 57}, "shares_of_the_highest_filled_state_percent": {"I 5p": 95, "Hg 5d": 4, "the rest": 1}, "shares_of_the_lowest_empty_state_percent": {"I 5p": 38, "Hg 5d": 1, "the rest": 61}}, "ground_state": {"method": "r²SCAN+rVV10", "program": "our DFT code", "energy_above_hull_meV_per_atom": 2, "magnetic_order": "none"}, "notes_on_the_results": {"notes": ["The highest energy at which Rb 4p holds most of the states is −9.96 eV, and the next band begins 3.50 eV above that.", "The rest of the states lies in shells that aren't named, such as most elements' outer s, or in no orbital, as between the atoms. At the conduction-band bottom it is so large that the named shells are a poor description. Most metals' empty p shells aren't projected on, so their neighbours' counts and shares take in part of that weight."]}, "run_times": {"this_property": ["Our DFT code, r²SCAN+rVV10 single point with density of states (13 atoms, 4×4×4 k-mesh, 648-point k-mesh for the density of states): 3.8 min on 16 vCPUs (Intel Xeon)."]}}